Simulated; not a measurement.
{"material": "amorphous Al₆₉Sr₂₅Si₆ oxide", "family": "silicate, aluminate and oxynitride glasses", "design": {"Al": 69, "Mg": 0, "Sr": 25, "La": 0, "Y": 0, "Sc": 0, "Ta": 0, "Ti": 0, "nitrogen": 0}, "nominal_atomic_percent": {"Al": 28.69, "Sr": 10.39, "Si": 2.5, "O": 58.42}, "method": "One small cell of this glass, which a learned potential quenched from the melt. r²SCAN in the DFT code relaxed the atoms without spin, in a cell whose volume the potential had set, and HSE06 was run on the result. A gap lies between a cell's highest filled and lowest empty levels at Γ, so tail and defect states count. The formation energy is from the elements' crystals and O₂ and N₂ molecules, with no correction. The quench is many orders of magnitude faster than any real melt's, and the glass has no hydrogen or pores, so a deposited film may be denser or lighter. This composition may crystallise or unmix when it is really melted.", "check_against_measurements": "None of these values has been checked against measurements.", "atoms_in_the_cell": {"Al": 24, "O": 48, "Si": 2, "Sr": 8}, "shows_crystalline_order": false, "formation_energy_ev_per_atom": -3.181, "r2scan_gap_ev": 3.86, "hse06_gap_ev": 4.926, "relaxation": {"converged": true, "steps": 7, "energy_change_ev": -0.063, "largest_force_left_ev_per_angstrom": 0.046}, "structure_from_the_learned_potential": {"cubic_cell_side_angstrom": 10.367, "positions_angstrom": {"Al": [[5.104, 2.955, 1.438], [3.574, 0.173, 0.322], [1.311, 6.697, 2.138], [3.759, 6.122, 4.544], [8.512, 6.155, 2.388], [1.501, 3.892, 6.002], [9.781, 4.901, 8.408], [6.488, 7.517, 4.108], [7.977, 2.585, 10.12], [10.304, 4.092, 1.152], [4.317, 3.802, 6.665], [5.338, 10.127, 2.303], [7.728, 9.797, 0.112], [5.058, 2.353, 3.976], [7.986, 3.187, 3.015], [1.639, 8.487, 4.565], [1.602, 6.833, 6.843], [2.371, 3.947, 3.028], [8.599, 9.381, 2.592], [1.49, 7.404, 9.328], [7.436, 6.659, 9.619], [9.83, 2.192, 7.719], [0.424, 10.302, 10.203], [4.144, 9.616, 4.77]], "O": [[4.554, 5.397, 6.003], [0.562, 6.307, 8.196], [8.517, 3.106, 8.509], [1.606, 3.207, 4.409], [1.844, 0.416, 0.776], [8.397, 2.352, 4.515], [7.032, 7.223, 5.747], [10.028, 1.185, 6.265], [2.614, 5.726, 3.031], [6.483, 3.487, 0.136], [2.74, 7.517, 8.037], [4.322, 9.174, 1.16], [9.398, 9.802, 0.947], [8.086, 4.861, 3.484], [7.405, 8.433, 9.38], [0.647, 8.927, 9.172], [7.515, 0.954, 9.717], [7.059, 9.895, 1.781], [1.964, 5.574, 5.713], [3.624, 0.691, 9.032], [10.216, 5.678, 2.002], [5.735, 5.98, 9.419], [8.1, 7.739, 3.152], [4.528, 9.773, 6.459], [5.508, 8.917, 3.721], [0.284, 1.272, 8.989], [6.341, 2.694, 2.754], [2.336, 10.087, 4.692], [3.284, 7.797, 4.878], [7.695, 0.164, 6.125], [7.717, 6.236, 0.875], [8.311, 5.907, 8.282], [0.161, 4.257, 9.84], [2.737, 3.196, 7.056], [5.331, 2.814, 5.619], [8.854, 2.998, 1.384], [9.27, 10.362, 3.895], [4.603, 0.708, 3.725], [4.727, 1.268, 1.156], [4.0, 3.324, 2.905], [0.732, 8.137, 6.031], [2.003, 6.907, 0.545], [5.273, 3.673, 8.154], [5.302, 6.284, 3.585], [1.397, 3.333, 1.719], [0.044, 3.81, 7.045], [4.204, 4.148, 0.287], [0.904, 8.098, 3.057]], "Si": [[8.772, 0.91, 5.207], [5.435, 4.379, 9.585]], "Sr": [[8.801, 8.378, 7.049], [7.258, 4.774, 5.861], [2.248, 2.809, 9.6], [2.135, 10.208, 7.299], [5.862, 1.022, 7.625], [1.177, 1.077, 3.11], [5.042, 7.558, 7.292], [4.472, 6.776, 1.303]]}}, "structure_relaxed_by_dft": {"cubic_cell_side_angstrom": 10.367, "positions_angstrom": {"Al": [[5.102, 2.965, 1.451], [3.574, 0.181, 0.309], [1.32, 6.694, 2.142], [3.77, 6.124, 4.542], [8.527, 6.158, 2.398], [1.495, 3.889, 6.003], [9.763, 4.889, 8.402], [6.474, 7.521, 4.101], [7.995, 2.577, 10.121], [10.316, 4.103, 1.152], [4.31, 3.815, 6.673], [5.334, 10.136, 2.302], [7.741, 9.796, 0.118], [5.057, 2.357, 3.99], [7.989, 3.203, 3.014], [1.665, 8.473, 4.569], [1.589, 6.825, 6.834], [2.353, 3.941, 3.031], [8.596, 9.384, 2.595], [1.47, 7.386, 9.317], [7.458, 6.66, 9.615], [9.826, 2.179, 7.726], [0.443, 10.288, 10.205], [4.155, 9.621, 4.77]], "O": [[4.569, 5.399, 6.0], [0.533, 6.302, 8.178], [8.528, 3.113, 8.518], [1.599, 3.189, 4.412], [1.85, 0.412, 0.784], [8.412, 2.35, 4.494], [6.994, 7.237, 5.746], [10.0, 1.168, 6.271], [2.618, 5.718, 3.037], [6.497, 3.479, 0.128], [2.723, 7.516, 8.033], [4.328, 9.181, 1.14], [9.407, 9.782, 0.951], [8.07, 4.877, 3.494], [7.415, 8.434, 9.381], [0.65, 8.92, 9.166], [7.532, 0.947, 9.713], [7.063, 9.912, 1.78], [1.957, 5.565, 5.707], [3.623, 0.68, 9.02], [10.229, 5.667, 2.037], [5.751, 5.99, 9.447], [8.091, 7.737, 3.145], [4.524, 9.765, 6.465], [5.497, 8.914, 3.701], [0.283, 1.276, 9.007], [6.339, 2.71, 2.765], [2.351, 10.08, 4.683], [3.308, 7.788, 4.912], [7.648, 0.173, 6.082], [7.79, 6.218, 0.856], [8.29, 5.904, 8.254], [0.152, 4.277, 9.845], [2.734, 3.206, 7.065], [5.324, 2.804, 5.639], [8.861, 3.015, 1.389], [9.282, 10.35, 3.9], [4.609, 0.716, 3.725], [4.72, 1.286, 1.147], [3.989, 3.325, 2.923], [0.741, 8.145, 6.028], [1.989, 6.895, 0.538], [5.253, 3.697, 8.17], [5.305, 6.278, 3.578], [1.403, 3.326, 1.707], [0.049, 3.789, 7.055], [4.223, 4.17, 0.304], [0.942, 8.105, 3.05]], "Si": [[8.76, 0.909, 5.197], [5.453, 4.392, 9.6]], "Sr": [[8.807, 8.384, 7.012], [7.212, 4.81, 5.862], [2.255, 2.817, 9.602], [2.147, 10.179, 7.293], [5.813, 1.025, 7.622], [1.183, 1.047, 3.107], [5.015, 7.567, 7.296], [4.453, 6.78, 1.311]]}}, "run_times": ["a learned potential's quench at 7 K/ps in LAMMPS, 4 melts to a run, 4 runs (397 to 399 atoms): 2,325 to 3,598 s each on 4 vCPUs (AMD EPYC, Intel Xeon).", "a learned potential's quench of 6 small cells in LAMMPS (77 atoms): 228 s on 4 vCPUs (AMD EPYC).", "r²SCAN relaxation, 6 runs (77 to 82 atoms): 25 to 103 s each on 16 vCPUs (AMD EPYC, Intel Xeon).", "r²SCAN single point, 6 runs (77 to 82 atoms): 7 to 16 s each on 16 vCPUs (AMD EPYC, Intel Xeon).", "HSE06 single point, 6 runs (77 to 82 atoms): 13 to 70 s each on 16 vCPUs (AMD EPYC, Intel Xeon)."]}